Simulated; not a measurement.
{"film": "amorphous Ga–Zn oxide (Ga:Zn = 2:1)", "defect": "one H in an oxygen vacancy", "series": "Single H atoms in oxygen vacancies in amorphous Ga–Zn oxide (Ga:Zn = 2:1), from site to site", "method": "Plane-wave PAW DFT in our DFT code, at the one k-point (¼, ¼, ¼) and at the film's own fixed lattice. r²SCAN found the structures, with the middle of a smooth cutoff at 330 eV in the searches and then at 540 eV. HSE06, DD-PBE0 and HISS are single points at those structures, at 510 eV. DD-PBE0 has 1/ε∞ = 0.313 of exact exchange, by the film's calculated ε∞, and HISS is a double range-separated hybrid. An even number of electrons was relaxed without spin, and then tested for a lower magnetic state in r²SCAN, but in the hybrids only at saddles with a narrow gap. \"HSE06, relaxed\" is no single point, but has each structure converged again in HSE06. At each charge DFT relaxed starting structures about the site, and for a full shell that stayed there a learned potential proposed more. The lowest form at the site was taken, which needn't be the lowest in the cell. Where hops were searched, it then settled, step by step, into any lower minimum that it reaches with its electrons kept, either over less than 0.2 eV or, if that minimum is no hop away, by a way no higher than its lowest hop. Values are for the settled form unless they say otherwise. Only forms with the H on metal were searched, and a hydroxyl beside trapped electrons may lie lower. Further electrons count as the defect's if a metal within 4.2 Å of the H has a good share of them, so their trap may be a new bond beside it. Some starts at −1 moved metals or an O by 1 to 3 Å to make room for one, and how fast such a form arises is unknown. The learned potential followed up only the first round of those starts, and only where that gave a new or lower form. A hop moves an O or H by over 1.5 Å to another site, or changes what an H is bonded to. It keeps any trapped electrons at every minimum and saddle on its way, and in r²SCAN has a barrier back of at least 0.15 eV. Its barrier is r²SCAN's highest saddle over the start, with no zero-point energy or correction for images. Where it has several, those within 0.1 eV of that one were tested too, and some lower ones, as where its prefactor is large. Its rate adds the waiting time over any of them that lengthens the wait by a quarter or more in some method. An untested one may still be the slowest. A rate is along that one way, and counts no time in any minimum but the start. A hop's end may fall further. A single hop may be undone, so these aren't the activation energies of diffusion. Climbing-image nudged elastic bands (NEBs) ran towards the likeliest neighbouring minima. A saddle was sought at each hump, and any that converged was relaxed down both sides, until saddles, or NEBs with no hump, joined the two ends, or a few rounds had run. The lowest hops found are given, with each sort of end in turn. Rates are from harmonic transition-state theory with quantum modes and no thermal expansion, times Skodje and Truhlar's tunnelling factor for a parabolic barrier. A prefactor is one saddle's rate divided by exp(−barrier/kT), so it includes the zero-point energy, which the barrier leaves out. Every method's rate has r²SCAN's prefactor, in which any other mode within 15 cm⁻¹ of zero counts as 15. The modes are the whole cell's, at the lower cutoff. Structures and charges are r²SCAN's. In, Ga and Zn count as bonded to O within 2.65, 2.35 and 2.5 Å, and to H within 2.45, 2.2 and 2.25. A bond to O is broken or made if it passes that by 0.15 Å on both sides. Coordinates are in Å from the O, the vacant site, the H or the middle of two H.", "film's_making": "The film is modelled by 8 cubic, periodic and stoichiometric cells of 168 atoms, with no surface and no hydrogen of their own. A learned potential cooled each from a melt, at 10 K/ps from 1,900 to 700 K, at no pressure. r²SCAN relaxed the cells to zero pressure, though a cube keeps a shear stress of about 1 GPa, and aged them: it put a vacancy (neutral, and +2) or a proton at each O, or a hydride beside each metal atom, relaxed, undid that and relaxed again, and kept any form that was over 0.04 eV lower with no O–O or metal–metal bond. A wider search can still find lower ones. A sputtered or ALD film isn't made so, and its structure may differ.", "known_errors": "At 34 sites r²SCAN's search was repeated with twice the effort and another seed. Of their 50 lowest barriers, 37 stayed within 0.05 eV. The rest moved by a median of 24%, and three several-fold, mostly as the defect began in another form. At the full cutoff and with opposite finite differences, 12 hops' r²SCAN prefactors moved by 0.08 of a decade (root mean square; 20%), but the harmonic approximation itself wasn't tested. Converged again in cells eight times as large, in r²SCAN at the lower cutoff, 61 barriers moved by 0.10 eV (root mean square; 12% of their mean), and most where the defect rearranges the film widely. Nine more had saddles whose filled level lay over r²SCAN's conduction edge or within 0.3 eV of it, and at least four of those ionised. Even with their electrons kept at the defect, the nine fell by 25% on average (17% in HSE06 at those structures), and two by over 75%. At the same structures, 31 r²SCAN barriers differed in VASP by 0.05 eV (root mean square; 6%). Against the RPA at the same structures, 36 barriers of defects with H were on average 12% lower in r²SCAN, and 7 to 8% in HSE06 and DD-PBE0, while HISS's scattered by 12%. For 24 of bare vacancies, the root mean square difference was 5% in HSE06 and DD-PBE0, 10% in r²SCAN and 14% in HISS.", "lab_check": "We found no measured barrier or rate that is known to be this defect's, so these values are unchecked. Models of films' anneals and transistors' drift that were built on like calculations have missed their tests against measurements.", "cell": {"atoms": "Ga48 Zn24 O96", "side_Å": 12.77, "film's_density_g/cm³": 5.08}, "site": "cell 2, site 156 (Ga3), an O that was chosen at random, apart from its cell's others", "charges": [{"charge": "+1", "start": {"vacant_O_site_in_the_perfect_film": {"its_metals_(and_how_many_O_each_has)": "Ga at 1.86 Å (4 O), Ga at 1.92 Å (5 O), Ga at 2.02 Å (5 O)", "Bader_charge_e": -1.31, "electron's_potential_energy_over_the_mean_at_O_eV": 0.11}, "hydrogen_is": "H on metal", "hydrogen": [{"nearest_O_Å": 2.491, "its_metals": "Ga at 1.79 Å (4 O), Ga at 1.79 Å (4 O)", "Bader_charge_e": -0.48}]}, "search": "36 relaxations at neighbouring places, 34 NEBs and 42 saddles", "hops": [{"hop": "H moves among the metals", "saddles_on_the_way": 2, "H_moves_Å": [2.72], "film's_change": {"furthest_move": "O by 2.05 Å", "move_over_0.5_Å": "6 O, 2 Ga and 1 Zn", "bonds_broken": "2 Ga–O and 2 Zn–O", "bonds_made": "3 Ga–O"}, "saddle": {"its_unstable_mode_moves_most": "H", "hydrogen": [{"nearest_O_Å": 2.391, "its_metals": "Ga at 1.69 Å (4 O)", "Bader_charge_e": -0.47}], "atoms_within_3.5_Å_of_the_moving_H_xyz": "H 0.00 0.00 0.00; Ga -1.18 1.10 -0.49; Ga -1.24 -1.43 1.12; O -2.34 -0.50 0.04; O -0.77 2.30 0.90; O 0.11 1.87 -1.97; O 0.17 -2.68 0.68; Ga 1.78 -2.18 -0.08; O 1.89 -1.35 -1.69; O 2.37 1.67 -0.08; Zn 1.19 2.31 1.41; O 2.67 -0.94 1.02; O -1.71 -0.36 2.63; Ga 1.95 1.85 -1.87", "imaginary_wavenumber_cm⁻¹": 93}, "end": {"hydrogen_is": "H on metal", "hydrogen": [{"nearest_O_Å": 2.67, "its_metals": "Ga at 1.63 Å (3 O), Ga at 2.13 Å (4 O)", "Bader_charge_e": -0.46}]}, "end_over_the_start_eV": {"r²SCAN": 0.56, "HSE06": 0.63, "DD-PBE0": 0.65, "HISS": 0.68, "HSE06, relaxed": 0.63}, "barrier_eV": {"r²SCAN": 0.94, "HSE06": 1.03, "DD-PBE0": 1.09, "HISS": 1.21, "HSE06, relaxed": 1.04}, "barrier's_range_across_methods": {"eV": 0.27, "percent_of_their_mean": 26}, "zero-point_change_eV": -0.06, "rates": {"100 °C": {"prefactor_THz": 23.0, "log10_of_the_rate_per_second": {"r²SCAN": 0.7, "HSE06": -0.6, "DD-PBE0": -1.4, "HISS": -3.0, "HSE06, relaxed": -0.7}, "range_in_decades": 3.7, "H's_rate_over_D's": 1.1}, "250 °C": {"prefactor_THz": 18.0, "log10_of_the_rate_per_second": {"r²SCAN": 4.2, "HSE06": 3.3, "DD-PBE0": 2.7, "HISS": 1.6, "HSE06, relaxed": 3.2}, "range_in_decades": 2.6, "H's_rate_over_D's": 1.1}, "400 °C": {"prefactor_THz": 16.0, "log10_of_the_rate_per_second": {"r²SCAN": 6.2, "HSE06": 5.5, "DD-PBE0": 5.0, "HISS": 4.2, "HSE06, relaxed": 5.4}, "range_in_decades": 2.0, "H's_rate_over_D's": 1.1}}}, {"hop": "H moves among the metals", "saddles_on_the_way": 1, "H_moves_Å": [2.3], "film's_change": {"furthest_move": "O by 1.38 Å", "move_over_0.5_Å": "3 O and 1 Zn", "bonds_broken": "1 Ga–O and 2 Zn–O", "bonds_made": "3 Ga–O and 1 Zn–O"}, "saddle": {"its_unstable_mode_moves_most": "H", "hydrogen": [{"nearest_O_Å": 2.346, "its_metals": "Ga at 1.90 Å (4 O), Ga at 1.96 Å (4 O)", "Bader_charge_e": -0.52}], "atoms_within_3.5_Å_of_the_moving_H_xyz": "H 0.00 0.00 0.00; Ga 0.84 1.26 1.15; Ga 1.24 -1.52 0.05; O 2.07 -0.20 1.08; Ga -2.12 0.68 0.85; O -0.94 2.09 0.89; O -0.23 -2.29 0.94; Zn 0.16 2.06 -1.56; O 1.65 2.21 -0.26; O 1.65 -1.32 -1.87; O -2.76 -0.64 -0.36; O -1.92 -0.39 2.34; O -1.71 1.72 -1.95; Zn -0.37 -1.60 2.79; Ga -2.22 -1.86 -1.67", "imaginary_wavenumber_cm⁻¹": 155}, "end": {"hydrogen_is": "H on metal", "hydrogen": [{"nearest_O_Å": 2.425, "its_metals": "Ga at 1.58 Å (3 O), Ga at 1.91 Å (4 O)", "Bader_charge_e": -0.46}]}, "end_over_the_start_eV": {"r²SCAN": 0.44, "HSE06": 0.47, "DD-PBE0": 0.49, "HISS": 0.55, "HSE06, relaxed": 0.47}, "barrier_eV": {"r²SCAN": 0.97, "HSE06": 0.98, "DD-PBE0": 1.01, "HISS": 1.12, "HSE06, relaxed": 0.98}, "barrier's_range_across_methods": {"eV": 0.15, "percent_of_their_mean": 14}, "zero-point_change_eV": -0.05, "rates": {"100 °C": {"prefactor_THz": 7.9, "log10_of_the_rate_per_second": {"r²SCAN": -0.2, "HSE06": -0.3, "DD-PBE0": -0.8, "HISS": -2.2, "HSE06, relaxed": -0.4}, "range_in_decades": 2.0, "H's_rate_over_D's": 1.3}, "250 °C": {"prefactor_THz": 5.9, "log10_of_the_rate_per_second": {"r²SCAN": 3.4, "HSE06": 3.3, "DD-PBE0": 3.0, "HISS": 2.0, "HSE06, relaxed": 3.3}, "range_in_decades": 1.4, "H's_rate_over_D's": 1.2}, "400 °C": {"prefactor_THz": 5.2, "log10_of_the_rate_per_second": {"r²SCAN": 5.4, "HSE06": 5.4, "DD-PBE0": 5.1, "HISS": 4.3, "HSE06, relaxed": 5.3}, "range_in_decades": 1.1, "H's_rate_over_D's": 1.1}}}, {"hop": "from H on metal to a hydroxyl", "saddles_on_the_way": 1, "H_moves_Å": [1.68], "film's_change": {"furthest_move": "Ga by 0.55 Å", "move_over_0.5_Å": "1 Ga", "bonds_broken": "1 Ga–O and 1 Zn–O", "bonds_made": "1 Ga–O"}, "saddle": {"its_unstable_mode_moves_most": "H", "hydrogen": [{"nearest_O_Å": 1.268, "next_O_Å": 2.5, "between_those_O_Å": 2.88, "nearest_O's_metals": "Ga at 1.85 Å (4 O), Ga at 1.87 Å (4 O), Zn at 2.39 Å (5 O)", "Bader_charge_e": 0.14}], "atoms_within_3.5_Å_of_the_moving_H_xyz": "H 0.00 0.00 0.00; O -0.07 0.94 0.85; Ga -1.02 -1.14 -1.14; Ga 1.57 -1.66 0.36; Ga -1.81 0.65 1.43; Zn 0.63 2.13 -1.09; O -2.43 -0.54 0.12; O 0.13 -2.15 1.47; Ga 1.54 1.24 1.76; O -1.28 1.93 -1.52; O 2.47 -0.29 1.31; O 2.13 2.27 0.24; O 2.35 -1.40 -1.52; O 1.72 1.30 -2.53; O -1.85 -0.69 -2.76; O -1.64 -0.34 2.96; O -0.26 -2.98 -1.66", "imaginary_wavenumber_cm⁻¹": 1229}, "end": {"hydrogen_is": "a hydroxyl", "hydrogen": [{"nearest_O_Å": 0.99, "next_O_Å": 2.56, "between_those_O_Å": 2.9, "nearest_O's_metals": "Ga at 1.88 Å (4 O), Ga at 1.92 Å (5 O)", "Bader_charge_e": 0.53}], "trapped_electrons": {"of_the_highest_filled_level": "Ga with 3 O has 20% (and gains 0.72 e), Ga with 3 O has 13% (and gains 0.44 e)", "closest_of_those_metals": "Ga–Ga at 2.71 Å, against 3.27 in the perfect film"}}, "end_over_the_start_eV": {"r²SCAN": 1.06, "HSE06": 1.04, "DD-PBE0": 1.11, "HISS": 1.24, "HSE06, relaxed": 1.04}, "barrier_eV": {"r²SCAN": 1.41, "HSE06": 1.44, "DD-PBE0": 1.53, "HISS": 1.65, "HSE06, relaxed": 1.44}, "barrier's_range_across_methods": {"eV": 0.24, "percent_of_their_mean": 16}, "zero-point_change_eV": -0.06, "rates": {"100 °C": {"prefactor_THz": 320.0, "log10_of_the_rate_per_second": {"r²SCAN": -4.6, "HSE06": -5.0, "DD-PBE0": -6.1, "HISS": -7.8, "HSE06, relaxed": -5.0}, "range_in_decades": 3.2, "H's_rate_over_D's": 3.1}, "250 °C": {"prefactor_THz": 130.0, "log10_of_the_rate_per_second": {"r²SCAN": 0.5, "HSE06": 0.2, "DD-PBE0": -0.6, "HISS": -1.8, "HSE06, relaxed": 0.2}, "range_in_decades": 2.3, "H's_rate_over_D's": 2.0}, "400 °C": {"prefactor_THz": 95.0, "log10_of_the_rate_per_second": {"r²SCAN": 3.4, "HSE06": 3.2, "DD-PBE0": 2.5, "HISS": 1.6, "HSE06, relaxed": 3.2}, "range_in_decades": 1.8, "H's_rate_over_D's": 1.7}}}]}], "note_on_the_runs": "A run of rough relaxations has up to four, with the time of all and the steps of the longest.", "run_times": ["rough r²SCAN relaxations of a search, in our DFT code, 9 runs (168 atoms): 451 to 2,762 s each on 4 vCPUs (AMD EPYC, Intel Xeon).", "rough r²SCAN bands, with their saddles and descents, in our DFT code, 29 runs (168 atoms): 334 to 9,459 s each on 4 vCPUs (AMD EPYC, Intel Xeon).", "rough r²SCAN bands, with their saddles and descents, in our DFT code, 5 runs (168 atoms): 424 to 2,800 s each on 8 vCPUs (Intel Xeon).", "r²SCAN saddle search and single point, in our DFT code, 3 runs (168 atoms): 338 to 344 s each on 8 vCPUs (Intel Xeon).", "single points in HSE06, DD-PBE0, HISS, with the search for lower states, in our DFT code, 6 runs (168 atoms): 37 to 45 s each on one H100.", "HSE06 saddle search and single point, in our DFT code, 3 runs (168 atoms): 24 to 26 s each on one H100.", "r²SCAN relaxation and single point, in our DFT code, 3 runs (168 atoms): 183 to 313 s each on 8 vCPUs (AMD EPYC, AMD EPYC 9755).", "HSE06 relaxation and single point, in our DFT code, 3 runs (168 atoms): 20 to 21 s each on one H100.", "the whole cell's rough r²SCAN force constants, by finite differences, in our DFT code, 4 runs (168 atoms): 158 to 174 s each on one H100."]}